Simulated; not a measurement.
{"formula": "W6AlSi", "space_group": "Pm-3", "property": "orbital make-up of the electronic states", "method": {"name": "r²SCAN, with Löwdin's projections of the states", "program": "our DFT code", "known_error": "In our tests on 61 crystals, our DFT code and VASP agreed within 0.05 eV on a centre and 1 point on a share nine times in ten, but another choice of orbitals often changes a share by 10 to 60% of itself, and typically moves a centre by 0.1 eV, or by 0.3 for an early metal's d and 0.7 for a metal's p."}, "notes": ["Our DFT code projects the states on free atoms' orbitals, made orthogonal by Löwdin's method, and our own script averages over energy, so counts and shares are approximate.", "A shell's centre is the mean energy of the middle 80% of its filled states, over all its element's atoms, and its marks are the means around their 10% and 90% points. Its count includes its share of the bonds, so a formally empty shell has one too.", "Energies are from the Fermi level, and states are counted down to −17 eV. A shell may have gaps between its marks, so its centre is a mean and needn't be a level. Weight in a distant band can pull a mark far out, and the centre too.", "Densities of states are of both spins, and are converged to about 5%, except beside narrow peaks and in dips. Those at the Fermi level are averaged over about 0.1 eV, so beside a steep edge they take in its tail.", "The rest of the states lies in shells that aren't named, such as most elements' outer s, or in no orbital, as between the atoms. Most metals' empty p shells aren't projected on, so their neighbours' counts and shares take in part of that weight.", "These states are calculated without spin–orbit coupling, which would split W 5d."], "values": {"filled_shells": {"W 5d": {"electrons_per_atom": 5.1, "centre_eV": -3.27, "lower_mark_eV": -6.0, "upper_mark_eV": -1.2}, "Al 3p": {"electrons_per_atom": 2.4, "centre_eV": -4.07, "lower_mark_eV": -7.0, "upper_mark_eV": -1.6}, "Si 3p": {"electrons_per_atom": 2.9, "centre_eV": -4.87, "lower_mark_eV": -7.2, "upper_mark_eV": -2.0}}, "states_at_the_fermi_level_per_eV_per_atom": 0.43, "mean_states_per_eV_per_atom_in_ranges_from_the_fermi_level": {"−1.5 to 0 eV": 0.4, "−0.3 to 0 eV": 0.41, "0 to 0.3 eV": 0.41, "0 to 1.5 eV": 0.47}, "shares_at_the_fermi_level_percent": {"W 5d": 86, "Al 3p": 3, "Si 3p": 3, "the rest": 7}, "states_at_the_fermi_level_per_eV_per_atom_of_its_element": {"W 5d": 0.5, "Al 3p": 0.11, "Si 3p": 0.11}}, "structure": {"cell": {"a": 4.942}, "sites": [["W", "6f", 0.2507, 0, 0.5], ["Al", "1a", 0, 0, 0], ["Si", "1b", 0.5, 0.5, 0.5]], "relaxed_in": "r²SCAN", "starting_structure": "a guess, made by putting other elements into another crystal's structure, and relaxing or resizing it with learned potentials"}, "ground_state": {"method": "r²SCAN", "program": "our DFT code", "energy_above_hull_meV_per_atom": 22, "magnetic_order": "none"}, "notes_on_the_results": {"notes": ["Within 1.5 eV of the Fermi level the density of states, per eV and atom and averaged over about 0.1 eV, is highest (1.47) at the lower end of that range. Within 1.5 eV of the Fermi level it is lowest (0.19) at −1.05 eV."]}, "run_times": {"this_property": ["Our DFT code, r²SCAN single point with density of states (8 atoms, 7×7×7 k-mesh, 13×13×13 k-mesh for the density of states): 17 s on 4 vCPUs (AMD EPYC)."]}}